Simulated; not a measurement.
{"property": "energy of a planar fault", "host": "SiC", "host_structure": "zinc-blende", "fault": "antiphase boundary on (1 1 0)", "condition": "10×10²⁰ free electrons per cm³", "series": ["The antiphase boundary on (1 1 0) in zinc-blende SiC, by free carriers"], "definition": "The energy is the excess over the perfect crystal, for each unit of the fault's area. The two elements change places across the boundary, so that as built like atoms bond, as many of each. As it relaxed, its two sides moved 0.4 Å sideways from the ideal structure's. The carriers have a uniform background of opposite charge in place of dopants, in the neutral crystal's lattice. The smearing weakens their binding, and a deep level can draw only on the carriers of this short cell.", "method": "r²SCAN, with plane waves and PAW, in a periodic cell of 76 atoms with no vacuum, and two boundaries in its 59 Å. Its structure was searched for in the unstrained neutral crystal. The learned potential PET-MAD relaxed 4 shaken starts, and 4 in cells doubled in the plane. r²SCAN relaxed the ideal structure, the potential's lowest and a shake of the best, with the atoms and the cell's third vector free. No atom was added or removed. The best was then shaken and relaxed again with the free carriers, so a quite different form that this favours would be missed. The plane waves faded out smoothly about a cutoff of 390 eV, with Gaussian smearing of 0.1 eV, and energies are taken to zero width. It was relaxed on 17×12×1 k-points, and its energy is on 33×23×2. The DFT code's search for lower electronic states ran on each final structure, and included magnetic ones. HSE06, PBEsol and LDA repeated it as single points on r²SCAN's structures, at 390, 390 and 390 eV. The structures were scaled by 1.000 for PBEsol and 0.994 for LDA, which brings the pure host to that functional's own volume. HSE06 took the coarser mesh, and its energies add r²SCAN's change from that to the finer one. There is no spin–orbit coupling, and no vibration or temperature. Neighbours are listed out to 2.30 Å, or to 1.22 times the nearest one's distance if that is more.", "known_errors": "Boundaries of this sort haven't been checked against measurements. Cells half as long again moved 14 faults' energies by 1.2 mJ/m² (0.5%) on average, and at most by 9 (2.5%). A search with about three times the starts changed none of 19 boundaries drawn at random. The effect of strain or of carriers hasn't been checked against measurements.", "fault_energy_mJ_per_m2": {"r2SCAN": 2275, "HSE06": 2194, "PBEsol": 2023, "LDA": 2088}, "agreement": "The methods agree on the sign. They span 252, or 12% of their mean size.", "at_the_fault_r2SCAN": {"energy_for_each_cell_of_the_plane_meV": 1905.6, "area_of_that_cell_ang2": 13.42, "on_the_coarser_mesh_mJ_per_m2": 2275, "expansion_along_the_normal_ang": 0.093, "nearest_inequivalent_atoms": [{"element": "C", "height_ang": -5.45, "neighbours_ang": "2 Si at 1.881, 2 Si at 1.886"}, {"element": "Si", "height_ang": -5.43, "neighbours_ang": "3 C at 1.887, 1 C at 1.900"}, {"element": "Si", "height_ang": -3.91, "neighbours_ang": "1 C at 1.867, 1 C at 1.879, 2 C at 1.886"}, {"element": "C", "height_ang": -3.88, "neighbours_ang": "2 Si at 1.886, 2 Si at 1.900"}, {"element": "C", "height_ang": -2.4, "neighbours_ang": "2 Si at 1.868, 2 Si at 1.883"}, {"element": "Si", "height_ang": -2.33, "neighbours_ang": "2 C at 1.883, 1 C at 1.900, 1 C at 1.928"}, {"element": "Si", "height_ang": -0.87, "neighbours_ang": "1 C at 1.868, 2 C at 1.895, 1 Si at 2.291"}, {"element": "C", "height_ang": -0.75, "neighbours_ang": "1 C at 1.639, 2 Si at 1.895, 1 Si at 1.928"}]}, "perfect_crystal_r2SCAN": {"space_group": "F-43m (216)", "unstrained_cell_to_which_the_indices_refer": {"a_ang": 4.356, "b_ang": 4.356, "c_ang": 4.356, "alpha": 90.0, "beta": 90.0, "gamma": 90.0}, "bulk_modulus_at_fixed_shape_and_sites_GPa": 227, "unstrained_gap_eV": 1.72, "atoms": [{"element": "Si", "neighbours_ang": "4 C at 1.886", "bader_charge_e": 2.88}, {"element": "C", "neighbours_ang": "4 Si at 1.886", "bader_charge_e": -2.9}]}, "structure_r2SCAN": {"space_group": "Pmma (51)", "cell_ang": [[3.08, 0.0, 0.0], [0.0, 4.356, 0.0], [0.0, 0.0, 58.715]], "atoms_ang": ["Si 1.540 2.393 0.677", "C 0.000 3.482 0.677", "Si 0.000 0.215 2.218", "C 1.540 1.304 2.217", "Si 1.540 2.393 3.756", "C 0.000 3.482 3.759", "Si 0.000 0.215 5.299", "C 1.540 1.304 5.295", "Si 1.540 2.392 6.833", "C 0.000 3.481 6.843", "Si 0.000 0.216 8.386", "C 1.540 1.303 8.368", "Si 1.540 2.391 9.901", "C 0.000 3.479 9.939", "Si 0.000 0.219 11.490", "C 1.540 1.299 11.415", "Si 1.540 2.375 12.942", "C 0.000 3.471 13.070", "C 0.000 -0.204 14.561", "Si 1.540 0.893 14.689", "C 1.540 1.968 16.216", "Si 0.000 3.049 16.141", "C 0.000 -0.211 17.692", "Si 1.540 0.877 17.730", "C 1.540 1.964 19.263", "Si 0.000 3.052 19.246", "C 0.000 -0.214 20.788", "Si 1.540 0.876 20.798", "C 1.540 1.964 22.336", "Si 0.000 3.053 22.332", "C 0.000 -0.214 23.872", "Si 1.540 0.874 23.875", "C 1.540 1.964 25.414", "Si 0.000 3.053 25.414", "C 0.000 -0.214 26.954", "Si 1.540 0.875 26.954", "C 1.540 1.964 28.494", "Si 0.000 3.053 28.494", "C 0.000 -0.214 30.035", "Si 1.540 0.875 30.034", "C 1.540 1.964 31.574", "Si 0.000 3.053 31.575", "C 0.000 -0.214 33.116", "Si 1.540 0.874 33.114", "C 1.540 1.964 34.653", "Si 0.000 3.053 34.657", "C 0.000 -0.214 36.201", "Si 1.540 0.876 36.190", "C 1.540 1.964 37.726", "Si 0.000 3.052 37.743", "C 0.000 -0.211 39.297", "Si 1.540 0.877 39.259", "C 1.540 1.968 40.773", "Si 0.000 3.049 40.848", "C 0.000 -0.204 42.428", "Si 1.540 0.893 42.300", "Si 1.540 2.375 44.047", "C 0.000 3.471 43.918", "Si 0.000 0.219 45.499", "C 1.540 1.299 45.574", "Si 1.540 2.391 47.088", "C 0.000 3.479 47.050", "Si 0.000 0.216 48.603", "C 1.540 1.303 48.620", "Si 1.540 2.392 50.156", "C 0.000 3.481 50.145", "Si 0.000 0.215 51.689", "C 1.540 1.304 51.694", "Si 1.540 2.393 53.233", "C 0.000 3.482 53.230", "Si 0.000 0.215 54.771", "C 1.540 1.304 54.772", "Si 1.540 2.393 56.312", "C 0.000 3.482 56.311", "Si 0.000 0.215 57.852", "C 1.540 1.304 57.852"]}, "notes_on_the_results": {"doubts": ["In HSE06 the DFT code warned of excitonic_instability. That is a numerical caution on a cell with little or no gap, and not a finding."]}, "run_times": ["r²SCAN relaxation of the perfect crystal, in the DFT code (2 atoms): 8 s on 8 vCPUs (AMD EPYC).", "a search of a boundary's structures on the learned potential PET-MAD (76 atoms): 56 s on 16 vCPUs (AMD EPYC).", "r²SCAN relaxation of a fault, with single points of it and of the perfect crystal, in the DFT code (76 atoms): 662 s on 16 vCPUs (AMD EPYC).", "r²SCAN relaxation of a fault under its strain or carriers, with single points of it and of the perfect crystal, in the DFT code, in which at least one calculation stopped for want of memory (76 atoms): 1,528 s on 16 vCPUs (AMD EPYC).", "HSE06 single points on r²SCAN's structures, in the DFT code (76 atoms): 698 s on 32 vCPUs (AMD EPYC).", "PBEsol search for the perfect crystal's volume, in the DFT code (2 atoms): 3 s on 8 vCPUs (AMD EPYC).", "PBEsol single points on r²SCAN's structures, in the DFT code (76 atoms): 206 s on 32 vCPUs (AMD EPYC).", "PBEsol single points on r²SCAN's structures, in the DFT code (76 atoms): 617 s on 16 vCPUs (Intel Xeon).", "LDA search for the perfect crystal's volume, in the DFT code (2 atoms): 4 s on 8 vCPUs (AMD EPYC).", "LDA single points on r²SCAN's structures, in the DFT code (76 atoms): 241 s on 32 vCPUs (AMD EPYC).", "LDA single points on r²SCAN's structures, in the DFT code (76 atoms): 352 s on 16 vCPUs (Intel Xeon)."]}